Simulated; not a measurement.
{"formula": "Cs6RaCl8", "space_group": "Fm-3m", "property": "Bader charges", "method": {"name": "r²SCAN+rVV10, with Bader's analysis of the density", "program": "our DFT code", "known_error": "In our tests on over 100 crystals, our DFT code's and VASP's mean charges of an element differed by 0.01 e in the median, and by about 0.3 e at most, in perchlorates, where our DFT code's match a calculation with all the electrons."}, "notes": ["A Bader charge is not an oxidation state: in a salt it's usually smaller, and in an alloy it also counts how the atoms share the space.", "Our own script averages the atoms' charges, and gives any maximum of the density on a bond between two like atoms of a non-metal or metalloid to those atoms.", "The values leave out spin–orbit coupling.", "The remaining notes are on the crystal's structure and ground state.", "Nearly all the compounds of Ra from which the hull is built are copies of like elements' compounds, so a missing competing phase is likelier than usual.", "The gap of a halide in r²SCAN+rVV10 is typically 25 to 35% too narrow, by our tests."], "structure": {"cell": {"a": 13.869}, "sites": [["Cs", "24d", 0, 0.25, 0.25], ["Ra", "4a", 0, 0, 0], ["Cl", "8c", 0.25, 0.25, 0.25], ["Cl", "24e", 0.2255, 0, 0]], "relaxed_in": "r²SCAN+rVV10", "starting_structure": "a guess, made by putting other elements into another crystal's structure, with its cell estimated from like compounds, by learned potentials and a fit to DFT's volumes"}, "values": {"mean_charges_e": {"Cs": 0.86, "Ra": 1.62, "Cl": -0.85}, "mean_basin_volumes_Å3": {"Cs": 39.8, "Ra": 31.8, "Cl": 39.2}}, "ground_state": {"method": "r²SCAN+rVV10", "program": "our DFT code", "energy_above_hull_meV_per_atom": 71, "magnetic_order": "none"}, "notes_on_the_results": {"notes": ["The basins leave out 12% of the cell, where the density is under 0.001 electrons per bohr³."]}, "run_times": {"this_property": ["Our DFT code, r²SCAN+rVV10 single point with Bader charges (15 atoms, 4×4×4 k-mesh): 27 s on 4 vCPUs (AMD EPYC)."]}}